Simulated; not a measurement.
{"property": "segregation of a dopant, solute or vacancy to a planar fault", "host": "GaP", "host_structure": "zinc-blende", "fault": "coherent twin boundary on (1 1 1)", "guest": "Al on a site of Ga, neutral", "series": ["Guests on sites of Ga at the coherent twin boundary on (1 1 1) in zinc-blende GaP"], "definition": "A segregation energy is that of the cell with the guest at a site, less that with it at the reference, 8.3 Å from the fault's middle. A negative one means that the fault binds the guest. The twin is a rotated one, which keeps the crystal's polarity. The record is for this charge alone, which needn't be the stable one.", "method": "r²SCAN in VASP 6.6.1, with plane waves and PAW, in a fixed periodic cell of 288 sites, in which the faults lie 19 Å apart and the guest 13.4 Å from its images. The learned potential PET-MAD, which knows no charge, relaxed 24 starts, with the guest or its neighbours pushed off each site. r²SCAN relaxed every atom, from each ideal site, shaken and without symmetry. It took the PAW files P, Ga and Al, and our own optimiser moved the atoms. Any Bader charges are critic2's, on VASP's grid, and any moments are within the PAW spheres. The plane waves had a cutoff of 350 eV, with Gaussian smearing of 0.01 eV, and energies are taken to zero width. The k-mesh was 2×2×1, shifted off Γ. Each final structure was run with and without spin, unless it had closed shells and a gap of over 0.4 eV, and the lower state kept. HSE06 and PBEsol repeated the main sites as single points on r²SCAN's structures, at 350 and 350 eV. The structures were scaled by 1.001 for PBEsol, which brings the pure host to that functional's own volume. HSE06 began from r²SCAN's spin, at the one k-point (¼, ¼, ¼) and with a coarser grid for the orbitals, and its energies add r²SCAN's change from those to its own mesh and grid. There is no spin–orbit coupling, and no vibration or temperature. Neighbours are listed out to 2.89 Å, or to 1.22 times the nearest one's distance if that is more. The clean fault's and the perfect crystal's values are from smaller cells, with their own meshes and cutoffs.", "known_errors": "No segregation energy has been checked against a measurement. Wider or longer cells moved ten guests' energies by 0.003 eV (3%) on average, and at most by 0.019. A search with about three times the starts, and harder shakes, changed one of 32 cases drawn at random by over 0.01 eV: an interstitial H, by 0.08. None of those guests had a lone pair. Any checks and tests that are quoted were made in another program, our DFT code, on like cells. On 33 cases in semiconductors, the two programs' segregation energies differed on average by 0.005 eV (2%) in r²SCAN and 0.004 (2%) in HSE06, and at most by 0.04 of 1.5 eV.", "segregation_energy_on_the_site_nearest_the_fault's_middle_eV": {"r2SCAN": 0.0, "HSE06": 0.0, "PBEsol": 0.001}, "agreement": "Every method is within 0.01 of zero.", "lowest_site_near_the_fault": {"height_ang": 1.98, "segregation_energy_eV": {"r2SCAN": -0.008, "HSE06": -0.008, "PBEsol": -0.009}}, "sites": [{"height_ang": -1.19, "segregation_energy_eV": {"r2SCAN": 0.0, "HSE06": 0.0, "PBEsol": 0.001}, "r2SCAN": {"without_the_guest": {"stacking": "hexagonal", "neighbours_ang": "3 P at 2.369, 1 P at 2.378"}, "neighbours_ang": "3 P at 2.365, 1 P at 2.373", "move_off_the_site_ang": 0.01, "bader_charge_e": 2.1, "gap_on_a_mesh_that_misses_the_band_edges_eV": 2.07}}, {"height_ang": 1.98, "segregation_energy_eV": {"r2SCAN": -0.008, "HSE06": -0.008, "PBEsol": -0.009}, "r2SCAN": {"without_the_guest": {"stacking": "cubic", "neighbours_ang": "4 P at 2.368"}, "neighbours_ang": "4 P at 2.363", "move_off_the_site_ang": 0.01, "bader_charge_e": 2.1, "gap_on_a_mesh_that_misses_the_band_edges_eV": 2.07}}, {"height_ang": -4.35, "segregation_energy_eV": {"r2SCAN": -0.002}, "r2SCAN": {"without_the_guest": {"stacking": "cubic", "neighbours_ang": "4 P at 2.367"}, "neighbours_ang": "4 P at 2.362", "move_off_the_site_ang": 0.0, "bader_charge_e": 2.1, "gap_on_a_mesh_that_misses_the_band_edges_eV": 2.07}}, {"height_ang": 5.13, "segregation_energy_eV": {"r2SCAN": 0.0}, "r2SCAN": {"without_the_guest": {"stacking": "cubic", "neighbours_ang": "4 P at 2.367"}, "neighbours_ang": "4 P at 2.362", "move_off_the_site_ang": 0.0, "bader_charge_e": 2.1, "gap_on_a_mesh_that_misses_the_band_edges_eV": 2.07}}, {"height_ang": -7.5, "segregation_energy_eV": {"r2SCAN": 0.0}, "r2SCAN": {"without_the_guest": {"stacking": "cubic", "neighbours_ang": "4 P at 2.367"}, "neighbours_ang": "4 P at 2.362", "move_off_the_site_ang": 0.0, "bader_charge_e": 2.1, "gap_on_a_mesh_that_misses_the_band_edges_eV": 2.07}}, {"height_ang": 8.29, "role": "the reference", "stands_at_eV": 0.0, "r2SCAN": {"without_the_guest": {"stacking": "cubic", "neighbours_ang": "4 P at 2.367"}, "neighbours_ang": "4 P at 2.363", "move_off_the_site_ang": 0.0, "bader_charge_e": 2.1, "gap_on_a_mesh_that_misses_the_band_edges_eV": 2.07}}], "change_in_the_fault's_energy_for_each_percent_of_those_sites_mJ_per_m2": {"about": "It's an estimate for dilute guests spread at random, with no segregation. One part sums the energies on the 4 atomic planes of Ga nearest the fault, and is uncertain by about 0.2, from the reference alone. The other is from the fault's own stress, as each per cent changes the lattice by +0.001%, taken as alike along all axes.", "r2SCAN": -0.1, "its_parts": {"from_the_sites": -0.1, "from_the_lattice": 0.0}}, "relaxation_volume_at_the_reference_from_the_cell's_pressure_r2SCAN_ang3": 0.1, "clean_fault_r2SCAN": {"energy_mJ_per_m2": 20.4, "expansion_along_the_normal_ang": 0.013, "volume_for_each_site_ang3": 20.43}, "perfect_crystal_r2SCAN": {"space_group": "F-43m (216)", "unstrained_cell_to_which_the_indices_refer": {"a_ang": 5.466, "b_ang": 5.466, "c_ang": 5.466, "alpha": 90.0, "beta": 90.0, "gamma": 90.0}, "bulk_modulus_at_fixed_shape_and_sites_GPa": 91, "unstrained_gap_on_its_own_denser_mesh_eV": 1.9}, "structures_r2SCAN": {"about": "The atoms are those nearest the guest, in Å from it, with z along the fault's normal.", "cell_ang": [[11.596, -6.695, 0.0], [0.0, 13.39, 0.0], [0.0, 0.0, 37.899]], "at_a_height_of_-1.19_ang": ["Al 0.000 0.000 0.000", "P 0.000 -2.227 -0.793", "P 1.929 1.114 -0.793", "P -1.929 1.115 -0.793", "P 0.000 0.003 2.373", "Ga -1.933 -3.347 -0.001", "Ga 1.933 -3.348 -0.001", "Ga -3.866 0.001 -0.002", "Ga 3.867 0.002 -0.002", "Ga 1.935 3.349 -0.002", "Ga -1.934 3.350 -0.001", "Ga 1.934 1.116 -3.160", "Ga 0.000 -2.233 -3.160", "Ga -1.934 1.117 -3.160", "Ga 0.001 -2.229 3.171", "Ga -1.932 1.118 3.170", "Ga 1.933 1.119 3.170"], "at_the_reference": ["Al 0.000 0.000 0.000", "P -0.001 -0.001 2.363", "P 1.929 1.115 -0.787", "P 0.000 -2.227 -0.788", "P -1.929 1.114 -0.787", "Ga 0.000 -2.231 -3.156", "Ga 0.000 2.230 3.157", "Ga 1.933 1.119 -3.155", "Ga 3.866 0.001 -0.001", "Ga -1.933 -3.348 -0.001", "Ga 1.932 -1.117 3.157", "Ga 1.933 -3.348 -0.001", "Ga 1.934 3.349 -0.001", "Ga -1.933 -1.117 3.157", "Ga -3.867 0.002 -0.001", "Ga -1.935 1.119 -3.156", "Ga -1.933 3.349 -0.001"]}, "run_times": ["r²SCAN relaxation of the perfect crystal, in VASP (2 atoms): 101 s on 16 vCPUs (AMD EPYC).", "r²SCAN relaxation of a fault, with single points of it and of the perfect crystal, in VASP (24 atoms): 534 s on 32 vCPUs (AMD EPYC).", "a search of a guest's sites and forms on the learned potential PET-MAD (288 atoms): 128 s on 16 vCPUs (AMD EPYC).", "r²SCAN runs of the wide cell without a guest, in VASP, 2 runs (288 atoms): 1,068 to 5,786 s each on 32 vCPUs (AMD EPYC).", "r²SCAN relaxation and single point of a guest at one site, in VASP, 6 runs (288 atoms): 2,509 to 4,653 s each on 32 vCPUs (AMD EPYC).", "HSE06 single points on r²SCAN's structures, in VASP, 3 runs (288 atoms): 5,775 to 6,567 s each on 32 vCPUs (Intel Xeon).", "PBEsol search for the perfect crystal's volume, in VASP (2 atoms): 11 s on 16 vCPUs (AMD EPYC).", "PBEsol single points on r²SCAN's structures, in VASP, 3 runs (288 atoms): 518 to 731 s each on 32 vCPUs (AMD EPYC)."]}